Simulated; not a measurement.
{"series": "Adsorption of SO2 on bare oxides", "what_changes": "the oxide", "about": "These values are gathered from the members' own records, and the series may have further members that aren't given here. A pair of members is compared in the methods that have both. The methods disagree on it if two put it in opposite orders, each by more than any stated margin, and it's otherwise too close to tell if one is within that margin. Signs are counted likewise. A percentage is null where the mean size is within the margin. Agreement between methods doesn't show that they're right.", "quantities": [{"quantity": "adsorption energy, in eV", "methods_and_checks": ["Plane-wave PAW DFT, with one adsorbate in a periodic slab's cell. A learned potential proposed the poses, r²SCAN+rVV10 relaxed the best, and the other functionals took its lowest structure, which they relaxed again on metals and left as it was elsewhere, so another form may be lower in them. Each value is for the lowest structure found in which the adsorbate stays whole, counted from the clean slab and the free adsorbate, and is negative for binding. A member that reacted in every start, or in effect in its lowest structure, is missing. Reactions weren't searched for and no barrier was calculated, so a member with no remark on a lower product may be only metastable too. Members can also differ in their cell, as each one's coverage shows, and unlike surfaces in their slab's thickness and in how fully they're ended."], "members": [{"member": "bare anatase TiO₂(101)", "note": "0.9 per nm²; O bonded to the surface's Ti at 2.09 Å; its class is unchecked against measurements", "r²SCAN+rVV10": -1.02, "rev-vdW-DF2": -0.75, "RPBE-D3": -0.35, "HSE06-D3": -0.95, "ωB97M-V": -0.91}, {"member": "bare monoclinic ZrO₂(-111)", "note": "0.8 per nm²; O bonded to the surface's Zr at 2.21 Å; its class is unchecked against measurements", "r²SCAN+rVV10": -2.38, "rev-vdW-DF2": -1.95, "RPBE-D3": -1.46, "HSE06-D3": -2.53, "ωB97M-V": -2.49}, {"member": "bare monoclinic HfO₂(-111)", "note": "0.8 per nm²; O bonded to the surface's Hf at 2.18 Å; its class is unchecked against measurements", "r²SCAN+rVV10": -2.47, "rev-vdW-DF2": -2.0, "RPBE-D3": -1.53, "HSE06-D3": -2.57, "ωB97M-V": -2.56}], "agreement": {"margin": 0.05, "all methods": {"on_each_member's_sign": {"agree": 3, "disagree": 0}, "on_each_pair's_order": {"agree": 2, "disagree": 0, "too_close_to_tell": 1}}, "rev-vdW-DF2 against r²SCAN+rVV10": {"on_each_member's_sign": {"agree": 3, "disagree": 0}, "on_each_pair's_order": {"agree": 2, "disagree": 0, "too_close_to_tell": 1}, "mean_difference": 0.39, "mean_absolute_difference_as_percent_of_the_mean_size": 19.9, "mean_absolute_difference_in_changes_between_members_as_percent_of_their_mean_size": 13.8}, "RPBE-D3 against r²SCAN+rVV10": {"on_each_member's_sign": {"agree": 3, "disagree": 0}, "on_each_pair's_order": {"agree": 3, "disagree": 0}, "mean_difference": 0.843, "mean_absolute_difference_as_percent_of_the_mean_size": 43.1, "mean_absolute_difference_in_changes_between_members_as_percent_of_their_mean_size": 18.6}, "HSE06-D3 against r²SCAN+rVV10": {"on_each_member's_sign": {"agree": 3, "disagree": 0}, "on_each_pair's_order": {"agree": 2, "disagree": 0, "too_close_to_tell": 1}, "mean_difference": -0.06, "mean_absolute_difference_as_percent_of_the_mean_size": 5.5, "mean_absolute_difference_in_changes_between_members_as_percent_of_their_mean_size": 15.2}, "ωB97M-V against r²SCAN+rVV10": {"on_each_member's_sign": {"agree": 3, "disagree": 0}, "on_each_pair's_order": {"agree": 3, "disagree": 0}, "mean_difference": -0.03, "mean_absolute_difference_as_percent_of_the_mean_size": 5.3, "mean_absolute_difference_in_changes_between_members_as_percent_of_their_mean_size": 15.2}}}]}